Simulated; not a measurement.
{"material": "P-4m2 AlInAs₂(001) [zincblende (100)] on R-3m RbNdO₂(10-14)", "family": "junctions of semiconductors and insulators", "design": {"substrate": "RbNdO2", "film": "AlInAs2", "fit": 1}, "method": "One abrupt interface between two stoichiometric slabs in vacuum, at 0 K, with the film strained to the substrate. Indices are on the axes of each space group's standard setting. Each crystal was relaxed beforehand in r²SCAN+rVV10 in VASP. The learned potential PET-MAD ranked its faces and endings, and with D3 chose the arrangement, and but for magnetic metals and some other magnets set the film's thinning and inner displacements and each slab's far face, which DFT holds as they are. r²SCAN+rVV10 in our DFT code (PAW, 480 eV, dipole correction) relaxed up to 6 Å on each side of the interface, and the same atoms of each slab alone, for up to three pairs of endings. The values are those of the pair with the highest work of separation less the cost of its two cuts, which is the potential's less what the bare slabs gain in DFT. Band edges are those of the unstrained bulk crystals in HSE06, plus any spin–orbit shift from r²SCAN in VASP, lined up by the atoms' potentials in each slab's middle, and followed to the interface along any field there.", "check_against_measurements": {"summary": "The valence offsets were compared with published measurements on 103 pairs, whatever face was measured, and the conduction offsets on 40, many of them derived from measured gaps. They were 0.91 and 0.93 eV off (root mean square). Half of the valence offsets were within 0.38 eV, but 19 missed by over 1 eV, and the worst by 3.9 eV. Sorted afterwards, those with a face that is said to be made neutral by a partly filled plane, or with a warning of a field, did no better than predicting no change, and those with a gap of over 6 eV were about 1.2 eV off. The work and the dipole are unchecked. About a fifth of the library was added after this comparison: most of its magnets, ordered alloys and semimetals, every crystal of over 24 atoms, and those with Pr, Nd or a noble gas.", "properties": {"valence offset": {"bar": "missed, with a mean error in a change of 0.92 eV, against a bar of 0.35 and 1.76 for predicting no change", "least_change_taken_as_resolved": "0.95 eV"}, "conduction offset": {"bar": "missed, with a mean error in a change of 0.70 eV, against a bar of 0.35 and 1.42 for predicting no change", "least_change_taken_as_resolved": "0.95 eV"}}}, "warnings": ["Under this face, AlInAs₂'s ordered cell has planes with unlike shares of In and Al, where a random alloy's are alike. So its bare levels and the values belong to this ordering and ending, and needn't be the alloy's.", "The 4f electrons of Nd are held in the core, as for a trivalent atom, by pslibrary's PAW files with an added f projector that was set by agreement with VASP.", "In real RbNdO₂, 4f levels can lie inside this gap, which may then be narrower by half an eV or more, and neither code has them.", "AlInAs₂ is a small ordered cell, which stands for a crystal whose mixed atoms are usually disordered. Its gap and band edges may differ from a random one's by a few tenths of an eV.", "Nothing tests how far the two crystals would react in time, or whether this interface could be grown. Other faces, endings or oxygen contents can give very different values."], "caution": "Some of these results are doubtful; see the notes after them.", "substrate": {"formula": "RbNdO2", "space_group": "R-3m", "lattice_lengths_A": [3.634, 3.634, 19.558], "face": "(10-14)", "cells_in_the_ending": 1, "outer_planes_before_relaxing": "RbNdO, O at 0.5 Å, RbNdO at 2.8 Å", "on_the_relaxed_bare_face": "each element's outermost atom lies at a depth of 0.0 Å for Rb, 0.2 Å for O and 0.4 Å for Nd", "hse06_gap_eV": 4.79, "r2scan_rvv10_gap_without_spin_orbit_coupling_eV": 3.8, "spin_orbit_coupling_included": true, "bare_ionisation_energy_eV": 4.71, "bare_electron_affinity_eV": -0.08}, "film": {"formula": "AlInAs2", "space_group": "P-4m2", "lattice_lengths_A": [4.14, 4.14, 5.898], "face": "(001)", "cells_in_the_ending": 2, "outer_planes_before_relaxing": "In, As₂ at 1.6 Å, Al₂ at 2.9 Å", "on_the_relaxed_bare_face": "each element's outermost atom lies at a depth of 0.0 Å for In, 0.3 Å for As and 1.7 Å for Al", "note": "The lattice lengths are the unstrained crystal's, and the bare levels the strained film's.", "hse06_gap_eV": 1.4, "r2scan_rvv10_gap_without_spin_orbit_coupling_eV": 1.22, "spin_orbit_coupling_included": true, "bare_ionisation_energy_eV": 4.96, "bare_electron_affinity_eV": 3.56}, "fit": "8 cells of AlInAs₂(001) on 5 of RbNdO₂(10-14), with [100] along [3-2-1-1], in 140.9 Å² and 268 atoms; the film is strained by +4.7% and −1.9% in the plane and −1.5% along its normal", "values": {"valence_offset_eV": 1.59, "conduction_offset_eV": -1.8, "work_of_separation_J_per_m2": 0.67, "shortest_distance_across_A": 2.07, "interface_dipole_eV": 1.84, "alignment": "straddling (type I), with the lower conduction edge in AlInAs₂ and the higher valence edge in AlInAs₂"}, "standard_errors": {}, "definitions": {"valence_offset_eV": "The film's valence edge less the substrate's.", "conduction_offset_eV": "The film's conduction edge less the substrate's.", "work_of_separation_J_per_m2": "The energy to part the interface into two relaxed slabs, with the film still strained.", "shortest_distance_across_A": "The shortest distance between an atom of the substrate and one of the film.", "interface_dipole_eV": "How far joining raises the film's levels against the substrate's, from where a common vacuum level puts them."}, "search": ["the learned potential PET-MAD, with D3's dispersion, relaxed 32 placings, and has a work of separation of 0.71 J/m² for this one", "RbNdO₂ ends, before relaxing and in one cell of its face, in RbNdO, O at 0.5 Å, RbNdO at 2.8 Å", "AlInAs₂(001) is made neutral by a partly filled outer plane, and ends, before relaxing and in 2 cells of its face, in In, As₂ at 1.6 Å, Al₂ at 2.9 Å", "AlInAs₂'s indices are on its ordered cell's axes, and its (001) is the (100) face of its parent zincblende", "the potential has no spin, and was given La in place of Nd"], "other_endings": [], "bonding": "shortest distance across 2.07 Å (In–O, the film's atom first); contacts within 1.17 times their covalent radii and 0.7 Å of both atoms' shortest: In–O 1.4 per nm² at 2.07–2.08 Å, As–Rb 5.0 per nm² at 3.38–3.97 Å, As–Nd 2.1 per nm² at 3.51–3.74 Å, In–Rb 1.4 per nm² at 3.60–3.87 Å, In–Nd 0.7 per nm² at 3.82 Å", "structure": {"cell_A": [[3.634, 7.753, 0.0], [-14.536, 7.753, 0.0], [0.0, 0.0, 53.76]], "symbols": "O Rb Nd O O Rb Nd O O Rb Nd O O Rb Nd O O Rb Nd O O Rb Nd O O Rb Nd O O Rb Nd O O Rb Nd O O Rb Nd O O Rb Nd O O Rb Nd O O Rb Nd O O Rb Nd O O Rb Nd O O Rb Nd O O Rb Nd O O Rb Nd O O Rb Nd O O Rb Nd O O Rb Nd O O Rb Nd O O Rb Nd O O Rb Nd O O Rb Nd O O Rb Nd O O Rb Nd O O Rb Nd O O Rb Nd O O Rb Nd O O Rb Nd O O Rb Nd O O Rb Nd O O Rb Nd O O Rb Nd O In As As Al Al As As In In As As Al Al As As In In As As Al Al As As In In As As Al Al As As In In As As Al Al As As In In As As Al Al As As In In As As Al Al As As In In As As Al Al As As In In As As Al Al As As In In As As Al Al As As In In As As Al Al As As In In As As Al Al As As In In As As Al Al As As In In As As Al Al As As In In As As Al Al As As In In As As Al Al As As In", "substrate_atoms": 140, "positions_from_the_learned_potential_A": [[-12.72, 7.48, 6.98], [-10.9, 12.91, 6.75], [-10.9, 8.96, 7.1], [-9.09, 10.63, 7.29], [-10.9, 9.22, 9.45], [-12.72, 6.9, 9.73], [-9.09, 10.86, 9.68], [-7.27, 12.42, 9.96], [-9.08, 11.0, 12.2], [-10.9, 8.69, 12.44], [-10.9, 12.57, 12.44], [-9.08, 14.14, 12.67], [-10.9, 12.7, 14.85], [-9.08, 10.4, 15.08], [-9.08, 14.27, 15.08], [-7.27, 8.09, 15.32], [-9.08, 14.4, 17.49], [-10.9, 12.1, 17.73], [-10.9, 8.22, 17.73], [-9.08, 9.79, 17.96], [-10.92, 8.39, 20.17], [-9.07, 13.84, 20.42], [-9.07, 9.95, 20.48], [-7.26, 11.51, 20.69], [-9.06, 10.1, 22.86], [-10.83, 7.77, 23.36], [-7.25, 11.77, 23.18], [-9.1, 13.21, 23.02], [-9.09, 7.48, 6.98], [-7.26, 12.91, 6.75], [-7.27, 8.96, 7.1], [-5.45, 10.63, 7.29], [-7.27, 9.22, 9.45], [-9.08, 6.9, 9.73], [-5.45, 10.86, 9.68], [-7.27, 4.66, 9.96], [-5.45, 11.0, 12.2], [-7.27, 8.69, 12.44], [-7.27, 12.57, 12.44], [-9.08, 6.39, 12.67], [-7.27, 12.7, 14.85], [-5.45, 10.4, 15.08], [-9.08, 6.52, 15.08], [-3.63, 8.09, 15.32], [-9.08, 6.65, 17.49], [-7.27, 12.1, 17.73], [-7.27, 8.22, 17.73], [-5.45, 9.79, 17.96], [-7.28, 8.36, 20.16], [-9.1, 6.09, 20.42], [-5.46, 9.93, 20.5], [-3.65, 11.54, 20.69], [-5.42, 10.15, 22.83], [-7.26, 7.86, 23.38], [-7.31, 4.07, 23.08], [-9.11, 5.49, 23.07], [-5.45, 7.48, 6.98], [-7.26, 5.16, 6.75], [-3.64, 8.96, 7.1], [-1.82, 10.63, 7.29], [-3.63, 9.22, 9.45], [-5.45, 6.9, 9.73], [-5.45, 3.1, 9.68], [-3.63, 4.66, 9.96], [-5.45, 3.24, 12.2], [-3.63, 8.69, 12.44], [-7.27, 4.82, 12.44], [-5.45, 6.39, 12.67], [-7.27, 4.95, 14.85], [-1.82, 10.4, 15.08], [-5.45, 6.52, 15.08], [-0.0, 8.09, 15.32], [-5.45, 6.65, 17.49], [-7.27, 4.35, 17.73], [-3.63, 8.22, 17.73], [-1.82, 9.79, 17.96], [-3.6, 8.34, 20.16], [-5.47, 6.11, 20.36], [-1.84, 9.93, 20.46], [-3.61, 3.82, 20.72], [-1.83, 10.16, 22.8], [-3.75, 7.86, 23.61], [-3.78, 3.99, 23.07], [-5.45, 5.49, 22.95], [1.82, 7.48, 6.98], [0.0, 5.16, 6.75], [-0.0, 1.21, 7.1], [-12.72, 10.63, 7.29], [0.0, 1.46, 9.45], [1.82, 6.9, 9.73], [-12.72, 10.86, 9.68], [-10.9, 12.42, 9.96], [-12.72, 11.0, 12.2], [0.0, 0.94, 12.44], [0.0, 4.82, 12.44], [1.82, 6.39, 12.67], [0.0, 4.95, 14.85], [-12.72, 10.4, 15.08], [1.82, 6.52, 15.08], [-10.9, 8.09, 15.32], [1.82, 6.65, 17.49], [-0.0, 4.35, 17.73], [0.0, 0.47, 17.73], [-12.72, 9.79, 17.96], [0.0, 0.64, 20.18], [1.88, 6.17, 20.71], [-12.71, 9.97, 20.48], [-10.92, 11.56, 20.78], [-12.73, 10.16, 22.82], [-14.28, 7.98, 23.65], [-10.77, 11.65, 23.2], [1.87, 5.45, 23.73], [-1.82, 7.48, 6.98], [-3.63, 5.16, 6.75], [-0.0, 8.96, 7.1], [-1.82, 2.88, 7.29], [0.0, 9.22, 9.45], [-1.81, 6.9, 9.73], [-1.82, 3.1, 9.68], [-0.0, 4.66, 9.96], [-1.82, 3.24, 12.2], [-0.0, 8.69, 12.44], [-3.63, 4.82, 12.44], [-1.82, 6.39, 12.67], [-3.63, 4.95, 14.85], [-1.82, 2.64, 15.08], [-1.82, 6.52, 15.08], [-0.0, 0.34, 15.32], [-1.82, 6.65, 17.49], [-3.63, 4.35, 17.73], [-0.0, 8.22, 17.73], [-1.82, 2.04, 17.96], [0.01, 8.36, 20.19], [-1.82, 6.15, 20.61], [-1.81, 2.19, 20.5], [-0.01, 3.88, 20.84], [-1.81, 2.4, 22.85], [-0.12, 7.97, 23.58], [0.01, 3.84, 23.24], [-1.83, 5.45, 23.77], [-0.8, 8.27, 47.01], [-1.87, 6.03, 46.87], [-3.35, 2.75, 46.87], [-5.34, 3.4, 45.44], [-3.52, 7.28, 45.42], [-4.45, 5.34, 44.12], [-0.79, 3.4, 44.11], [-0.8, 8.25, 42.5], [-2.62, 4.37, 42.5], [-1.71, 6.31, 40.96], [-3.52, 2.44, 40.96], [-5.34, 3.4, 39.6], [-3.52, 7.28, 39.6], [-4.43, 5.34, 38.3], [-0.8, 3.4, 38.3], [-0.8, 8.25, 36.69], [-2.62, 4.37, 36.69], [-1.71, 6.31, 35.15], [-3.52, 2.44, 35.15], [-5.34, 3.4, 33.79], [-3.52, 7.28, 33.79], [-4.43, 5.34, 32.49], [-0.8, 3.4, 32.49], [-0.8, 8.25, 30.88], [-2.62, 4.37, 30.88], [-1.73, 6.3, 29.38], [-3.46, 2.45, 29.33], [-5.15, 3.48, 27.9], [-3.46, 7.28, 27.94], [-4.58, 5.53, 26.5], [-0.35, 3.34, 26.59], [-2.15, 5.0, 25.82], [-8.06, 12.14, 47.01], [-9.14, 9.9, 46.87], [-10.62, 6.62, 46.87], [-12.61, 7.28, 45.44], [-10.79, 11.16, 45.42], [-11.71, 9.22, 44.12], [-8.05, 7.28, 44.11], [-8.07, 12.13, 42.5], [-9.88, 8.25, 42.5], [-8.97, 10.19, 40.96], [-10.79, 6.31, 40.96], [-12.61, 7.28, 39.6], [-10.79, 11.16, 39.6], [-11.7, 9.22, 38.3], [-8.07, 7.28, 38.3], [-8.07, 12.13, 36.69], [-9.88, 8.25, 36.69], [-8.97, 10.19, 35.15], [-10.79, 6.31, 35.15], [-12.61, 7.28, 33.79], [-10.79, 11.16, 33.79], [-11.7, 9.22, 32.49], [-8.07, 7.28, 32.49], [-8.07, 12.13, 30.88], [-9.88, 8.25, 30.88], [-9.03, 10.17, 29.29], [-10.86, 6.35, 29.27], [-12.79, 7.21, 27.85], [-10.89, 11.17, 27.93], [-12.09, 9.34, 26.5], [-7.7, 7.1, 26.66], [-9.9, 8.23, 26.85], [-6.25, 6.33, 47.01], [-7.32, 4.09, 46.87], [-5.17, 8.56, 46.87], [-7.16, 9.22, 45.44], [-8.97, 5.34, 45.42], [-6.26, 11.16, 44.12], [-2.6, 9.22, 44.11], [-6.25, 6.31, 42.5], [-4.43, 10.19, 42.5], [-7.16, 4.37, 40.96], [-5.34, 8.25, 40.96], [-7.16, 9.22, 39.6], [-8.97, 5.34, 39.6], [-6.25, 11.16, 38.3], [-2.62, 9.22, 38.3], [-6.25, 6.31, 36.69], [-4.43, 10.19, 36.69], [-7.16, 4.37, 35.15], [-5.34, 8.25, 35.15], [-7.16, 9.22, 33.79], [-8.97, 5.34, 33.79], [-6.25, 11.16, 32.49], [-2.62, 9.22, 32.49], [-6.25, 6.31, 30.88], [-4.43, 10.19, 30.88], [-7.11, 4.32, 29.27], [-5.29, 8.28, 29.31], [-7.14, 9.22, 27.99], [-8.98, 5.34, 27.99], [-6.62, 11.33, 26.58], [-2.2, 9.1, 26.55], [-4.38, 10.26, 26.69], [1.02, 2.45, 47.01], [-0.05, 0.21, 46.87], [2.1, 4.68, 46.87], [0.11, 5.34, 45.44], [-1.71, 1.47, 45.42], [1.0, 7.28, 44.12], [-9.87, 13.09, 44.11], [1.02, 2.44, 42.5], [2.84, 6.31, 42.5], [0.11, 0.5, 40.96], [1.93, 4.37, 40.96], [0.11, 5.34, 39.6], [-1.71, 1.47, 39.6], [1.02, 7.28, 38.3], [-9.88, 13.1, 38.3], [1.02, 2.44, 36.69], [2.84, 6.31, 36.69], [0.11, 0.5, 35.15], [1.93, 4.37, 35.15], [0.11, 5.34, 33.79], [-1.71, 1.47, 33.79], [1.02, 7.28, 32.49], [-9.88, 13.1, 32.49], [1.02, 2.44, 30.88], [2.84, 6.31, 30.88], [0.08, 0.49, 29.33], [1.95, 4.38, 29.4], [0.13, 5.35, 28.09], [-1.66, 1.51, 27.93], [0.61, 7.45, 26.78], [-9.83, 12.89, 26.45], [2.3, 5.84, 25.75]], "relaxed_positions_A": [[-12.72, 7.48, 6.98], [-10.9, 12.91, 6.75], [-10.9, 8.96, 7.1], [-9.09, 10.63, 7.29], [-10.9, 9.22, 9.45], [-12.72, 6.9, 9.73], [-9.09, 10.86, 9.68], [-7.27, 12.42, 9.96], [-9.08, 11.0, 12.2], [-10.9, 8.69, 12.44], [-10.9, 12.57, 12.44], [-9.08, 14.14, 12.67], [-10.9, 12.7, 14.85], [-9.08, 10.4, 15.08], [-9.08, 14.27, 15.08], [-7.27, 8.09, 15.32], [-9.08, 14.4, 17.49], [-10.9, 12.1, 17.73], [-10.9, 8.22, 17.73], [-9.08, 9.79, 17.96], [-10.91, 8.37, 20.15], [-9.07, 13.79, 20.33], [-9.06, 9.88, 20.4], [-7.25, 11.45, 20.66], [-9.07, 10.02, 22.78], [-10.86, 7.7, 23.15], [-7.23, 11.68, 23.0], [-9.08, 13.12, 22.92], [-9.09, 7.48, 6.98], [-7.26, 12.91, 6.75], [-7.27, 8.96, 7.1], [-5.45, 10.63, 7.29], [-7.27, 9.22, 9.45], [-9.08, 6.9, 9.73], [-5.45, 10.86, 9.68], [-7.27, 4.66, 9.96], [-5.45, 11.0, 12.2], [-7.27, 8.69, 12.44], [-7.27, 12.57, 12.44], [-9.08, 6.39, 12.67], [-7.27, 12.7, 14.85], [-5.45, 10.4, 15.08], [-9.08, 6.52, 15.08], [-3.63, 8.09, 15.32], [-9.08, 6.65, 17.49], [-7.27, 12.1, 17.73], [-7.27, 8.22, 17.73], [-5.45, 9.79, 17.96], [-7.28, 8.34, 20.13], [-9.11, 6.06, 20.32], [-5.46, 9.87, 20.42], [-3.65, 11.48, 20.59], [-5.39, 10.06, 22.78], [-7.25, 7.76, 23.25], [-7.28, 4.0, 22.85], [-9.1, 5.41, 22.96], [-5.45, 7.48, 6.98], [-7.26, 5.16, 6.75], [-3.64, 8.96, 7.1], [-1.82, 10.63, 7.29], [-3.63, 9.22, 9.45], [-5.45, 6.9, 9.73], [-5.45, 3.1, 9.68], [-3.63, 4.66, 9.96], [-5.45, 3.24, 12.2], [-3.63, 8.69, 12.44], [-7.27, 4.82, 12.44], [-5.45, 6.39, 12.67], [-7.27, 4.95, 14.85], [-1.82, 10.4, 15.08], [-5.45, 6.52, 15.08], [0.0, 8.09, 15.32], [-5.45, 6.65, 17.49], [-7.27, 4.35, 17.73], [-3.63, 8.22, 17.73], [-1.82, 9.79, 17.96], [-3.61, 8.32, 20.14], [-5.48, 6.07, 20.27], [-1.84, 9.87, 20.36], [-3.61, 3.75, 20.61], [-1.81, 10.1, 22.71], [-3.72, 7.79, 23.34], [-3.77, 3.9, 22.86], [-5.44, 5.42, 22.85], [1.82, 7.48, 6.98], [0.0, 5.16, 6.75], [-0.0, 1.21, 7.1], [-12.72, 10.63, 7.29], [0.0, 1.46, 9.45], [1.82, 6.9, 9.73], [-12.72, 10.86, 9.68], [-10.9, 12.42, 9.96], [-12.72, 11.0, 12.2], [0.0, 0.94, 12.44], [0.0, 4.82, 12.44], [1.82, 6.39, 12.67], [0.0, 4.95, 14.85], [-12.72, 10.4, 15.08], [1.82, 6.52, 15.08], [-10.9, 8.09, 15.32], [1.82, 6.65, 17.49], [0.0, 4.35, 17.73], [0.0, 0.47, 17.73], [-12.72, 9.79, 17.96], [0.0, 0.61, 20.15], [1.87, 6.11, 20.55], [-12.7, 9.9, 20.4], [-10.9, 11.5, 20.7], [-12.74, 10.08, 22.73], [-14.29, 7.86, 23.45], [-10.76, 11.57, 23.0], [1.85, 5.33, 23.61], [-1.82, 7.48, 6.98], [-3.63, 5.16, 6.75], [-0.0, 8.96, 7.1], [-1.82, 2.88, 7.29], [0.0, 9.22, 9.45], [-1.81, 6.9, 9.73], [-1.82, 3.1, 9.68], [-0.0, 4.66, 9.96], [-1.82, 3.24, 12.2], [0.0, 8.69, 12.44], [-3.63, 4.82, 12.44], [-1.82, 6.39, 12.67], [-3.63, 4.95, 14.85], [-1.82, 2.64, 15.08], [-1.82, 6.52, 15.08], [0.0, 0.34, 15.32], [-1.82, 6.65, 17.49], [-3.63, 4.35, 17.73], [0.0, 8.22, 17.73], [-1.82, 2.04, 17.96], [0.01, 8.34, 20.16], [-1.82, 6.1, 20.47], [-1.81, 2.13, 20.4], [-0.01, 3.8, 20.76], [-1.81, 2.32, 22.76], [-0.08, 7.93, 23.39], [0.01, 3.74, 23.06], [-1.84, 5.37, 23.6], [-0.84, 8.27, 46.93], [-1.91, 6.03, 46.79], [-3.4, 2.75, 46.79], [-5.39, 3.41, 45.37], [-3.57, 7.28, 45.34], [-4.49, 5.34, 44.04], [-0.83, 3.4, 44.03], [-0.84, 8.25, 42.42], [-2.66, 4.37, 42.42], [-1.75, 6.31, 40.88], [-3.57, 2.44, 40.88], [-5.38, 3.4, 39.52], [-3.57, 7.28, 39.52], [-4.48, 5.34, 38.22], [-0.84, 3.4, 38.22], [-0.84, 8.25, 36.61], [-2.66, 4.37, 36.61], [-1.75, 6.31, 35.07], [-3.57, 2.44, 35.07], [-5.38, 3.4, 33.71], [-3.57, 7.28, 33.71], [-4.48, 5.34, 32.41], [-0.84, 3.4, 32.41], [-0.84, 8.25, 30.8], [-2.66, 4.37, 30.8], [-1.77, 6.32, 29.31], [-3.52, 2.44, 29.24], [-5.23, 3.48, 27.81], [-3.52, 7.28, 27.85], [-4.6, 5.51, 26.41], [-0.42, 3.36, 26.53], [-2.18, 5.0, 25.62], [-8.11, 12.14, 46.93], [-9.18, 9.9, 46.79], [-10.67, 6.62, 46.79], [-12.66, 7.28, 45.37], [-10.84, 11.16, 45.34], [-11.76, 9.22, 44.04], [-8.1, 7.28, 44.03], [-8.11, 12.13, 42.42], [-9.93, 8.25, 42.42], [-9.02, 10.19, 40.88], [-10.84, 6.31, 40.88], [-12.65, 7.28, 39.52], [-10.84, 11.16, 39.52], [-11.75, 9.22, 38.22], [-8.11, 7.28, 38.22], [-8.11, 12.13, 36.61], [-9.93, 8.25, 36.61], [-9.02, 10.19, 35.07], [-10.84, 6.31, 35.07], [-12.65, 7.28, 33.71], [-10.84, 11.16, 33.71], [-11.75, 9.22, 32.41], [-8.11, 7.28, 32.41], [-8.11, 12.13, 30.8], [-9.93, 8.25, 30.8], [-9.07, 10.18, 29.24], [-10.89, 6.33, 29.21], [-12.83, 7.19, 27.79], [-10.93, 11.18, 27.86], [-12.14, 9.35, 26.44], [-7.73, 7.1, 26.58], [-9.92, 8.26, 26.57], [-6.29, 6.33, 46.93], [-7.36, 4.09, 46.79], [-5.21, 8.56, 46.79], [-7.21, 9.22, 45.37], [-9.02, 5.34, 45.34], [-6.31, 11.16, 44.04], [-2.65, 9.22, 44.03], [-6.29, 6.31, 42.42], [-4.48, 10.19, 42.42], [-7.2, 4.37, 40.88], [-5.38, 8.25, 40.88], [-7.2, 9.22, 39.52], [-9.02, 5.34, 39.52], [-6.29, 11.16, 38.22], [-2.66, 9.22, 38.22], [-6.29, 6.31, 36.61], [-4.48, 10.19, 36.61], [-7.2, 4.37, 35.07], [-5.38, 8.25, 35.07], [-7.2, 9.22, 33.71], [-9.02, 5.34, 33.71], [-6.29, 11.16, 32.41], [-2.66, 9.22, 32.41], [-6.29, 6.31, 30.8], [-4.48, 10.19, 30.8], [-7.15, 4.34, 29.22], [-5.34, 8.26, 29.26], [-7.18, 9.22, 27.93], [-9.02, 5.33, 27.92], [-6.7, 11.34, 26.51], [-2.28, 9.09, 26.44], [-4.5, 10.22, 26.25], [0.98, 2.45, 46.93], [-0.1, 0.21, 46.79], [2.05, 4.68, 46.79], [0.06, 5.34, 45.37], [-1.75, 1.47, 45.34], [0.96, 7.28, 44.04], [-9.91, 13.09, 44.03], [0.97, 2.44, 42.42], [2.79, 6.31, 42.42], [0.07, 0.5, 40.88], [1.88, 4.37, 40.88], [0.07, 5.34, 39.52], [-1.75, 1.47, 39.52], [0.97, 7.28, 38.22], [-9.93, 13.1, 38.22], [0.97, 2.44, 36.61], [2.79, 6.31, 36.61], [0.07, 0.5, 35.07], [1.88, 4.37, 35.07], [0.07, 5.34, 33.71], [-1.75, 1.47, 33.71], [0.97, 7.28, 32.41], [-9.93, 13.1, 32.41], [0.97, 2.44, 30.8], [2.79, 6.31, 30.8], [0.04, 0.49, 29.26], [1.9, 4.37, 29.33], [0.08, 5.35, 28.01], [-1.71, 1.5, 27.83], [0.61, 7.4, 26.66], [-9.87, 12.89, 26.38], [2.25, 5.75, 25.59]], "largest_force_eV_per_A": 0.054}, "notes_on_the_results": {"warnings": ["AlInAs₂'s bare levels, and so the dipole, are those of its partly filled plane, and may be far from a real surface's. So may the line-up, where the crystals hardly bond.", "The joined cell has rearranged, moving an atom of In in AlInAs₂ by 1.6 Å, and another search could end elsewhere."]}, "run_times": ["structure search with the learned potential PET-MAD and D3 (268 atoms): 433 s on 16 vCPUs (Intel Xeon).", "r²SCAN+rVV10 potentials and edges of a bulk crystal in our DFT code, 2 runs (4 atoms): 4 s each on 16 vCPUs (AMD EPYC).", "HSE06 band edges of a bulk crystal in our DFT code (4 atoms): 22 s on 16 vCPUs (AMD EPYC).", "HSE06 band edges of a bulk crystal in our DFT code (4 atoms): 7 s on 16 vCPUs (AMD EPYC).", "r²SCAN+rVV10 relaxation of a slab in our DFT code, 4 runs (128 to 268 atoms): 170 to 4,167 s each on 16 vCPUs (Intel Xeon).", "r²SCAN+rVV10 single point of a slab in our DFT code (268 atoms): 659 s on 60 vCPUs (Intel Xeon).", "r²SCAN+rVV10 single point of a slab in our DFT code, 2 runs (128 to 140 atoms): 162 to 271 s each on 16 vCPUs (Intel Xeon)."]}